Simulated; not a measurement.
{"property": "nucleation of a metal on a surface: a small cluster, flat against heaped", "metal": "W", "atoms": 5, "substrate": "W(110)", "series": ["W clusters on W(110), by the number of atoms", "Clusters of 5 atoms on W(110), by the metal", "Clusters of 5 W atoms, by the substrate"], "slab": "The slab was cut from the bulk crystal, and its lowest 48 atoms are held. Its cell has 96 atoms.", "method": "Plane-wave PAW DFT, with a dipole correction, a 3×3 k-mesh and 0.15 eV of Gaussian smearing, from which the energies are extrapolated to none. r²SCAN+rVV10 (cutoff 450 eV) chose the structures. RPBE (420 eV) and PBEsol (420 eV) relaxed those again wherever they give a value, with no wider search. Each of these has its own lattice constant. In the DFT code each final energy had a search for lower electronic states with collinear spins, which doesn't try every magnetic order. There is no spin–orbit, zero-point or thermal term, and no vibrations were calculated. The free atom is in each method's lowest state, which needn't be the real atom's.", "search": "The learned potentials PET-MAD-S v1.6.0 and PET-OMat-S v1.0.0 (with D3) relaxed 200 random, grown and altered starts, and any that split or came within 4.3 Å of its periodic image was dropped. r²SCAN+rVV10 at 450 eV on a 2×2 k-mesh shifted off Γ began to relax 13 of their low structures, and went on with 5, of which 3 had the full settings. A potential also chose some of the relaxations' steps, but every structure here ends on DFT's own forces (at most 0.06 eV/Å, or 0.08 in the other relaxed methods).", "definitions": "A cluster is heaped if an atom sits on top of others, or stands over 1.2 Å above one and clearly further from the slab, so an upright one counts. Any other is called flat, and can be tilted, puckered or even three-dimensional. Either may be a saddle. One under which a bond of the slab has parted counts apart, as reacted. Reactions, alloying and defects weren't searched for. But for their difference, the energies are of the lower of flat and heaped, and a positive binding is a gain.", "known_errors": "This method missed our own marks against measurements. In r²SCAN+rVV10, dimers' binding on metals had a median error of 47% (0.09 eV; always guessing the measured median gives 34%), too strong in 6 of 14, with the right sign in 10 of 11 changes over 0.1 eV. Lone atoms' binding, nearly all on metals, had a median error of 26% (0.53 eV; always guessing the measured median gives 15%), too strong in 21 of 26, with the right sign in 48 of 62 changes over 0.1 eV. Whether the flat cluster of six is the lower gave the observed wetting in 50 of 59 pairs, and wrongly said 'wets' in 9 and 'does not wet' in 0, while guessing that metals alone are wetted gets 50. No nitride, silica or passivated face was among these. A search of twice the effort from another seed, on 25 random pairs of this sort, ended over 0.1 eV lower for 8 of 129 structures and as much higher for 1 (by at most 1.2 eV, or 11% of that one's binding against free atoms). It found 6 forms that the first hadn't, and missed 3. With a denser mesh (and a metal one layer thicker) or a wider sheet, the binding per atom of 12 clusters of four against free atoms moved by at most 0.09 eV (2%). Heaped less flat moved by at most 0.11 eV (10% of its mean size), but for one case whose new search missed the lowest heap, by 2.0 eV.", "energies_eV": {"heaped less flat, for the whole cluster (positive if flat is lower)": {"r²SCAN+rVV10": 1.8, "RPBE": 1.52, "PBEsol": 1.7}, "binding per atom, against lone adatoms": {"r²SCAN+rVV10": 0.43, "RPBE": 0.36, "PBEsol": 0.51}, "binding of the last atom, against a lone adatom": {"r²SCAN+rVV10": 0.42, "RPBE": 0.38, "PBEsol": 0.53}, "energy per atom over the bulk metal": {"r²SCAN+rVV10": 1.02, "RPBE": 0.87, "PBEsol": 1.01}, "binding per atom, against free atoms": {"r²SCAN+rVV10": 7.33, "RPBE": 6.79, "PBEsol": 8.13}, "binding against two clusters, of 3 and 2 atoms": {"r²SCAN+rVV10": 1.24, "RPBE": 1.0, "PBEsol": 1.29}}, "agreement_on_the_sign": {"heaped less flat, for the whole cluster (positive if flat is lower)": "all 3 methods agree", "binding per atom, against lone adatoms": "all 3 methods agree"}, "structures_in_r²SCAN+rVV10": {"surface_cell_ang": [[10.95, -7.74], [7.3, 10.33]], "flat": {"shape": "planar", "raised_atoms": 0, "distances_between_neighbours_ang": [2.53, 2.55, 2.62, 2.67, 2.73, 2.96], "each_atom's_nearest_in_the_slab_ang": ["W 2.47, W 2.50", "W 2.54, W 2.60", "W 2.54, W 2.64", "W 2.53, W 2.66", "W 2.58, W 2.58, W 2.96"], "heights_over_the_clean_slab's_highest_atom_but_H_ang": [1.94, 2.09, 2.06, 2.05, 2.12], "largest_move_of_a_slab_atom_but_H_ang": 0.14, "bader_charge_e": -0.66, "atoms'_Hirshfeld_moments_muB": [0.0, 0.0, 0.0, 0.0, 0.0], "moment_of_the_cell_muB": 0.0, "work_function_eV": 4.24, "binding_within_the_cluster_lifted_off_and_frozen_eV": 12.84, "binding_of_that_frozen_cluster_to_the_slab_eV": 23.8, "distance_to_its_periodic_image_ang": 7.1, "atoms_from_its_middle_ang": ["W -3.61 1.05 -0.11", "W -0.88 0.96 0.03", "W 0.07 -1.48 0.01", "W 1.79 0.93 0.00", "W 2.63 -1.45 0.07"], "nearest_slab_atoms_ang": ["W -2.70 2.35 -2.00", "W -4.52 -0.29 -2.02", "W 0.93 -0.27 -2.05", "W -1.82 -0.30 -1.96", "W 3.69 -0.28 -1.96", "W 1.87 -2.86 -1.95", "W 0.03 2.32 -1.98", "W -0.87 -2.87 -2.03", "W 2.79 2.31 -2.04", "W -5.42 2.31 -1.92", "W 4.61 -2.87 -1.99"]}, "heaped": {"shape": "three-dimensional", "raised_atoms": 1, "distances_between_neighbours_ang": [2.41, 2.41, 2.48, 2.64, 2.64, 2.9, 2.9, 2.94, 3.36], "each_atom's_nearest_in_the_slab_ang": ["W 2.54, W 2.70, W 2.90", "W 3.93", "W 2.54, W 2.70, W 2.90", "W 2.61, W 2.61, W 2.79", "W 2.54, W 2.54"], "heights_over_the_clean_slab's_highest_atom_but_H_ang": [2.03, 3.82, 2.03, 2.12, 2.11], "largest_move_of_a_slab_atom_but_H_ang": 0.11, "bader_charge_e": -0.08, "atoms'_Hirshfeld_moments_muB": [0.0, 0.1, 0.0, 0.2, 0.0], "moment_of_the_cell_muB": 0.3, "work_function_eV": 4.21, "binding_within_the_cluster_lifted_off_and_frozen_eV": 15.61, "binding_of_that_frozen_cluster_to_the_slab_eV": 19.23, "distance_to_its_periodic_image_ang": 8.7, "atoms_from_its_middle_ang": ["W -0.69 -1.31 -0.39", "W -0.40 0.28 1.40", "W 1.01 1.09 -0.39", "W -1.88 1.33 -0.30", "W 1.96 -1.38 -0.31"], "nearest_slab_atoms_ang": ["W 0.21 -0.15 -2.46", "W 2.96 -0.16 -2.30", "W 1.14 -2.74 -2.30", "W -0.67 2.45 -2.32", "W -2.53 -0.18 -2.32", "W -1.64 -2.80 -2.44", "W 2.09 2.48 -2.44", "W -3.44 2.43 -2.34", "W 3.86 -2.73 -2.33"]}}, "lone_adatom": {"binding_against_the_free_atom_eV": {"r²SCAN+rVV10": 6.9, "RPBE": 6.43, "PBEsol": 7.63}, "in_r²SCAN+rVV10": {"each_atom's_nearest_in_the_slab_ang": ["W 2.45, W 2.45, W 2.78, W 2.79"], "heights_over_the_clean_slab's_highest_atom_but_H_ang": [1.83], "largest_move_of_a_slab_atom_but_H_ang": 0.13, "bader_charge_e": -0.21, "atoms'_Hirshfeld_moments_muB": [0.0], "moment_of_the_cell_muB": 0.0, "work_function_eV": 4.61}}, "free_atom's_unpaired_electrons": {"r²SCAN+rVV10": 6.0, "RPBE": 6.0, "PBEsol": 6.0}, "bulk_metal_cohesive_energy_eV": {"r²SCAN+rVV10": 8.35, "RPBE": 7.65, "PBEsol": 9.14}, "clean_slab_in_r²SCAN+rVV10": {"work_function_eV": 4.98}, "other_runs": "Those of the lone adatom, the clean slab and the other references are in this pair's record of two atoms, and each smaller cluster's in its own.", "run_times": ["search for a cluster's structures on the learned potential PET-MAD-S v1.6.0 (101 atoms): 741 s on 8 vCPUs (AMD EPYC).", "search for a cluster's structures on the learned potential PET-OMat-S v1.0.0 (101 atoms): 532 s on 8 vCPUs (AMD EPYC).", "r²SCAN+rVV10 points of a first look at a cluster (first steps chosen on PET-MAD-S v1.6.0, corrected to them), in the DFT code, 8 runs (101 atoms): 398 to 693 s each on 16 vCPUs (AMD EPYC).", "r²SCAN+rVV10 points of a first look at a cluster (first steps chosen on PET-OMat-S v1.0.0, corrected to them), in the DFT code, 5 runs (101 atoms): 333 to 495 s each on 16 vCPUs (AMD EPYC).", "r²SCAN+rVV10 points that relax a cluster (first steps chosen on PET-MAD-S v1.6.0, corrected to them), in the DFT code, 2 runs (101 atoms): 222 to 408 s each on 8 vCPUs (AMD EPYC).", "r²SCAN+rVV10 points that relax a cluster (first steps chosen on PET-MAD-S v1.6.0, corrected to them), in the DFT code, 2 runs (101 atoms): 629 to 1,025 s each on 16 vCPUs (AMD EPYC).", "r²SCAN+rVV10 points that relax a cluster, with the search for lower states (first steps chosen on PET-MAD-S v1.6.0, corrected to them), in the DFT code, 2 runs (101 atoms): 740 to 779 s each on 32 vCPUs (AMD EPYC).", "r²SCAN+rVV10 points that relax a cluster, with the search for lower states (first steps chosen on PET-OMat-S v1.0.0, corrected to them), in the DFT code (101 atoms): 790 s on 32 vCPUs (AMD EPYC).", "RPBE points that relax a cluster, with the search for lower states (first steps chosen on PET-MAD-S v1.6.0, corrected to them), in the DFT code, 2 runs (101 atoms): 436 to 523 s each on 32 vCPUs (AMD EPYC).", "PBEsol points that relax a cluster, with the search for lower states (first steps chosen on PET-MAD-S v1.6.0, corrected to them), in the DFT code, 2 runs (101 atoms): 316 to 347 s each on 32 vCPUs (AMD EPYC).", "r²SCAN+rVV10 single points of a cluster lifted off its slab, with the search for lower states, in the DFT code, 2 runs (5 atoms): 314 to 646 s each on 8 vCPUs (AMD EPYC)."]}